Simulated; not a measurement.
{"material": "Pmmn Cu₃Al(001) on F-43m GaP(110)", "family": "metals on semiconductors and insulators", "design": {"substrate": "GaP", "film": "Cu3Al", "fit": 1}, "method": "One abrupt interface between two stoichiometric slabs in vacuum, at 0 K, with the film strained to the substrate. Indices are on the axes of each space group's standard setting. Each crystal was relaxed beforehand in r²SCAN+rVV10 in VASP. The learned potential PET-MAD ranked its faces and endings, and with D3 chose the arrangement, and but for magnetic metals and some other magnets set the film's thinning and inner displacements and each slab's far face, which DFT holds as they are. r²SCAN+rVV10 in our DFT code (PAW, 480 eV, dipole correction) relaxed up to 6 Å on each side of the interface, and the same atoms of each slab alone, for up to three pairs of endings. The values are those of the pair with the highest work of separation less the cost of its two cuts, which is the potential's less what the bare slabs gain in DFT. Band edges are those of the unstrained bulk crystals in HSE06, plus any spin–orbit shift from r²SCAN in VASP, lined up by the atoms' potentials in each slab's middle, and followed to the interface along any field there.", "check_against_measurements": {"summary": "The barriers were compared with published measurements on 249 pairs, whatever face was measured and with a pair's two barriers related by its measured gap, and were 0.45 eV off for electrons and 0.53 for holes (root mean square), with the largest misses on wide gaps. Their differences between two substrates under one metal beat predicting none, though for electrons only narrowly without the gaps of over 5 eV, but those between two metals on one substrate didn't: they were 0.44 eV off against 0.38, though 70% of those measured at 0.2 eV or more had the right sign. The works were compared with those of 62 pairs, mostly from liquid drops on ceramics or glass and then raised by 28% (the median by which the solid metals' calculated surface energies exceed their liquids' measured surface tensions), and were 0.76 J/m² too high on average, most of all on nitrides, SiC and diamond, and their differences were worse than predicting none (1.04 against 0.54 J/m²). The dipole is unchecked. Where two metals' barriers were calculated to differ by 0.65 eV or more, the measured difference was typically a third of that, so a ranking of metals is the calculation's, and may not hold in real contacts. The 25 electron barriers that were calculated at 0.6 eV or less, with 1.5 eV or more for holes, were 0.5 eV too low on average. About a fifth of the library was added after this comparison: most of its magnets, ordered alloys and semimetals, every crystal of over 24 atoms, and those with Pr, Nd or a noble gas. Eleven electron barriers with those metals, seven of them Cr's, were then 0.77 eV off, or 0.43 without Cr on BN, which was 2.2 eV too low. Three more were stopped unfinished.", "properties": {"electron barrier": {"bar": "missed, with an error in a change of substrate of 0.63 eV, against a bar of 0.40 and 1.31 for predicting no change", "least_change_taken_as_resolved": "0.65 eV"}, "hole barrier": {"bar": "missed, with an error in a change of substrate of 0.80 eV, against a bar of 0.40 and 1.71 for predicting no change", "least_change_taken_as_resolved": "0.8 eV"}}, "failed": {"a barrier's change between two metals on one substrate": "an error of 0.44 eV, against a bar of 0.40 and 0.38 for predicting no change", "work of separation": "an error in a change of 1.04 J/m², against a bar of 0.45 and 0.54 for predicting no change"}}, "known_limit": "Against measurements of liquid metals on crystals with a gap, this method's works of separation did worse than predicting no change. They are those of ideal, clean faces, and can be many times the measured ones, above all on diamond, SiC and nitrides. Our DFT code often warns that a k-mesh, which is shifted off Γ, lacks the crystal's symmetry. For 107 bulk crystals with that warning, the HSE06 gaps were within 0.1 eV of VASP's. Its effect on the slabs is untested.", "warnings": ["Nothing tests how far the two crystals would react in time, or whether this interface could be grown. Other faces, endings or oxygen contents can give very different values."], "substrate": {"formula": "GaP", "space_group": "F-43m", "lattice_lengths_A": [5.434, 5.434, 5.434], "face": "(110)", "cells_in_the_ending": 1, "outer_planes_before_relaxing": "GaP, GaP at 1.9 Å", "on_the_relaxed_bare_face": "each element's outermost atom lies at a depth of 0.0 Å for P and 0.6 Å for Ga", "hse06_gap_eV": 2.21, "r2scan_rvv10_gap_without_spin_orbit_coupling_eV": 1.79, "spin_orbit_coupling_included": true, "bare_ionisation_energy_eV": 5.75, "bare_electron_affinity_eV": 3.53}, "film": {"formula": "Cu3Al", "space_group": "Pmmn", "lattice_lengths_A": [4.175, 5.096, 4.498], "face": "(001)", "cells_in_the_ending": 1, "outer_planes_before_relaxing": "Cu₂, CuAl at 0.8 Å, CuAl at 2.3 Å", "on_the_relaxed_bare_face": "each element's outermost atom lies at a depth of 0.0 Å for Cu and 0.6 Å for Al", "note": "The lattice lengths are the unstrained crystal's, and the bare levels the strained film's.", "bare_work_function_eV": 4.75}, "fit": "4 cells of Cu₃Al(001) on 4 of GaP(110), with [110] along [1-1-2], in 83.5 Å² and 176 atoms; the film is strained by +1.6% and −3.4% in the plane and +1.1% along its normal", "values": {"electron_barrier_eV": 1.24, "hole_barrier_eV": 0.97, "work_of_separation_J_per_m2": 1.44, "shortest_distance_across_A": 2.21, "interface_dipole_eV": -0.02}, "standard_errors": {}, "definitions": {"electron_barrier_eV": "The substrate's conduction edge less the Fermi level.", "hole_barrier_eV": "The Fermi level less the substrate's valence edge.", "work_of_separation_J_per_m2": "The energy to part the interface into two relaxed slabs, with the film still strained.", "shortest_distance_across_A": "The shortest distance between an atom of the substrate and one of the film.", "interface_dipole_eV": "How far joining raises the film's levels against the substrate's, from where a common vacuum level puts them."}, "search": ["the learned potential PET-MAD, with D3's dispersion, relaxed 32 placings of 2 pairs of endings, and has a work of separation of 1.75 J/m² for this one", "GaP ends, before relaxing and in one cell of its face, in GaP, GaP at 1.9 Å", "Cu₃Al ends, before relaxing and in one cell of its face, in Cu₂, CuAl at 0.8 Å, CuAl at 2.3 Å"], "other_endings": ["in the same DFT with Cu₃Al ending in CuAl, Cu₂ at 0.8 Å, Cu₂ at 2.2 Å, which ranks 0.10 J/m² behind: electron barrier 1.19 eV, hole barrier 1.02 eV, dipole −0.27 eV and work of separation 1.36 J/m², with a bare work function of 4.46 eV for Cu₃Al and Cu–P nearest across (its joined cell's furthest atom, of Ga, moved 0.57 Å)"], "bonding": "shortest distance across 2.21 Å (Cu–P, the film's atom first); contacts within 1.17 times their covalent radii and 0.7 Å of both atoms' shortest: Cu–P 8.4 per nm² at 2.21–2.50 Å, Cu–Ga 9.6 per nm² at 2.35–2.94 Å", "structure": {"cell_A": [[3.843, 5.434, 0.0], [-11.528, 5.434, 0.0], [0.0, 0.0, 44.8]], "symbols": "Ga P Ga P Ga P Ga P Ga P Ga P Ga P Ga P Ga P Ga P Ga P Ga P Ga P Ga P Ga P Ga P Ga P Ga P Ga P Ga P Ga P Ga P Ga P Ga P Ga P Ga P Ga P Ga P Ga P Ga P Ga P Ga P Ga P Ga P Ga P Ga P Ga P Ga P Ga P Ga P Cu Cu Cu Al Al Cu Cu Cu Cu Cu Cu Al Al Cu Cu Cu Cu Cu Cu Al Al Cu Cu Cu Cu Cu Cu Al Al Cu Cu Cu Cu Cu Cu Al Al Cu Cu Cu Cu Cu Cu Al Al Cu Cu Cu Cu Cu Cu Al Al Cu Cu Cu Cu Cu Cu Al Al Cu Cu Cu Cu Cu Cu Al Al Cu Cu Cu Cu Cu Cu Al Al Cu Cu Cu Cu Cu Cu Al Al Cu Cu Cu Cu Cu Cu Al Al Cu Cu Cu", "substrate_atoms": 80, "positions_from_the_learned_potential_A": [[-5.77, 7.77, 7.43], [-7.69, 6.64, 6.83], [-7.69, 5.44, 8.88], [-5.77, 9.51, 8.97], [-5.76, 8.14, 10.9], [-7.69, 6.77, 10.86], [-7.69, 5.43, 12.8], [-5.76, 9.51, 12.8], [-5.76, 8.15, 14.72], [-7.69, 6.79, 14.72], [-7.69, 5.43, 16.64], [-5.76, 9.51, 16.64], [-5.76, 8.15, 18.56], [-7.69, 6.79, 18.56], [-7.67, 5.42, 20.45], [-5.74, 9.48, 20.54], [-5.74, 8.14, 22.5], [-7.66, 6.8, 22.36], [-7.64, 5.36, 24.17], [-5.78, 9.48, 24.53], [-1.93, 7.77, 7.43], [-3.85, 6.64, 6.83], [-3.84, 5.44, 8.88], [-5.77, 4.08, 8.97], [-1.92, 8.14, 10.9], [-3.84, 6.77, 10.86], [-3.84, 5.43, 12.8], [-5.76, 4.08, 12.8], [-5.76, 2.72, 14.72], [-3.84, 6.79, 14.72], [-3.84, 5.43, 16.64], [-5.76, 4.08, 16.64], [-5.76, 2.72, 18.56], [-3.84, 6.79, 18.56], [-3.86, 5.45, 20.5], [-5.77, 4.07, 20.51], [-1.93, 8.12, 22.42], [-3.85, 6.76, 22.48], [-3.78, 5.35, 24.38], [-5.71, 3.94, 24.47], [-9.61, 7.77, 7.43], [-0.01, 1.2, 6.83], [-0.0, 0.0, 8.88], [1.92, 4.08, 8.97], [-9.61, 8.14, 10.9], [-0.0, 1.34, 10.86], [0.0, 0.0, 12.8], [1.92, 4.08, 12.8], [1.92, 2.72, 14.72], [0.0, 1.36, 14.72], [0.0, 0.0, 16.64], [1.92, 4.08, 16.64], [1.92, 2.72, 18.56], [-0.0, 1.36, 18.56], [-7.66, 10.84, 20.43], [1.93, 4.1, 20.44], [-9.58, 8.16, 22.32], [0.02, 1.42, 22.27], [-0.05, 0.03, 24.06], [1.87, 4.18, 24.1], [-1.93, 2.34, 7.43], [-0.01, 6.64, 6.83], [-0.0, 5.44, 8.88], [-1.92, 4.08, 8.97], [-1.92, 2.7, 10.9], [-0.0, 6.77, 10.86], [0.0, 5.43, 12.8], [-1.92, 4.08, 12.8], [-1.92, 2.72, 14.72], [-0.0, 6.79, 14.72], [0.0, 5.43, 16.64], [-1.92, 4.08, 16.64], [-1.92, 2.72, 18.56], [-0.0, 6.79, 18.56], [-0.02, 5.43, 20.48], [-1.94, 4.09, 20.45], [-1.95, 2.69, 22.31], [-0.03, 6.79, 22.41], [-0.05, 5.58, 24.43], [-1.88, 3.94, 24.26], [-0.07, 1.44, 37.96], [-9.18, 7.55, 37.97], [3.06, 4.5, 37.32], [-9.91, 5.18, 37.4], [-1.27, 1.1, 35.8], [1.13, 1.78, 35.78], [-7.27, 10.27, 35.05], [-8.72, 5.52, 35.05], [-0.07, 1.44, 33.59], [-9.2, 7.56, 33.59], [3.05, 4.5, 32.81], [-9.92, 5.18, 32.8], [-1.27, 1.1, 31.38], [1.13, 1.78, 31.36], [-7.29, 10.26, 30.59], [-8.71, 5.51, 30.6], [-0.1, 1.44, 29.17], [-9.19, 7.55, 29.15], [3.05, 4.48, 28.4], [-9.93, 5.18, 28.45], [-1.24, 1.08, 26.88], [1.1, 1.76, 26.91], [-7.26, 10.25, 26.28], [-8.7, 5.54, 26.3], [-5.84, 4.16, 37.96], [-3.42, 4.83, 37.97], [-2.7, 7.21, 37.32], [-4.14, 2.46, 37.4], [-7.04, 3.82, 35.8], [-4.63, 4.5, 35.78], [-1.5, 7.56, 35.05], [-2.96, 2.8, 35.05], [-5.83, 4.16, 33.59], [-3.44, 4.84, 33.59], [-2.72, 7.22, 32.81], [-4.16, 2.46, 32.8], [-7.04, 3.82, 31.38], [-4.64, 4.5, 31.36], [-1.51, 7.56, 30.58], [-2.95, 2.81, 30.55], [-5.81, 4.16, 29.14], [-3.41, 4.85, 29.11], [-2.68, 7.23, 28.38], [-4.15, 2.48, 28.31], [-6.99, 3.78, 26.91], [-4.58, 4.49, 26.85], [-1.49, 7.59, 25.98], [-2.89, 2.74, 26.03], [-1.03, 5.52, 37.96], [1.39, 6.19, 37.97], [-1.74, 3.14, 37.32], [0.66, 3.82, 37.4], [-2.23, 5.18, 35.8], [0.17, 5.85, 35.78], [-0.54, 3.48, 35.05], [1.85, 4.16, 35.05], [-1.03, 5.52, 33.59], [1.37, 6.2, 33.59], [-1.75, 3.14, 32.81], [0.65, 3.82, 32.8], [-2.24, 5.18, 31.38], [0.17, 5.86, 31.36], [-0.56, 3.49, 30.57], [1.84, 4.16, 30.58], [-1.02, 5.53, 29.13], [1.35, 6.2, 29.12], [-1.76, 3.14, 28.33], [0.62, 3.83, 28.36], [-2.19, 5.23, 26.86], [0.19, 5.92, 26.85], [-0.54, 3.46, 26.12], [1.88, 4.06, 26.29], [-6.8, 8.23, 37.96], [-4.38, 8.91, 37.97], [-7.51, 5.85, 37.32], [-5.11, 6.53, 37.4], [-8.0, 7.89, 35.8], [-5.59, 8.57, 35.78], [-6.31, 6.2, 35.05], [-3.92, 6.88, 35.05], [-6.79, 8.23, 33.59], [-4.4, 8.92, 33.59], [-7.52, 5.86, 32.81], [-5.12, 6.54, 32.8], [-8.0, 7.9, 31.38], [-5.6, 8.58, 31.36], [-6.31, 6.2, 30.58], [-3.91, 6.88, 30.57], [-6.78, 8.22, 29.12], [-4.39, 8.9, 29.12], [-7.5, 5.82, 28.42], [-5.12, 6.54, 28.36], [-7.98, 7.83, 26.88], [-5.58, 8.55, 26.76], [-6.3, 6.16, 26.13], [-3.88, 6.88, 26.23]], "relaxed_positions_A": [[-5.77, 7.77, 7.43], [-7.69, 6.64, 6.83], [-7.69, 5.44, 8.88], [-5.77, 9.51, 8.97], [-5.76, 8.14, 10.9], [-7.69, 6.77, 10.86], [-7.69, 5.43, 12.8], [-5.76, 9.51, 12.8], [-5.76, 8.15, 14.72], [-7.69, 6.79, 14.72], [-7.69, 5.43, 16.64], [-5.76, 9.51, 16.64], [-5.76, 8.15, 18.56], [-7.69, 6.79, 18.56], [-7.69, 5.43, 20.47], [-5.75, 9.49, 20.54], [-5.74, 8.14, 22.51], [-7.67, 6.8, 22.39], [-7.59, 5.35, 24.21], [-5.78, 9.51, 24.54], [-1.93, 7.77, 7.43], [-3.85, 6.64, 6.83], [-3.84, 5.44, 8.88], [-5.77, 4.08, 8.97], [-1.92, 8.14, 10.9], [-3.84, 6.77, 10.86], [-3.84, 5.43, 12.8], [-5.76, 4.08, 12.8], [-5.76, 2.72, 14.72], [-3.84, 6.79, 14.72], [-3.84, 5.43, 16.64], [-5.76, 4.08, 16.64], [-5.76, 2.72, 18.56], [-3.84, 6.79, 18.56], [-3.87, 5.44, 20.5], [-5.78, 4.08, 20.48], [-1.96, 8.1, 22.36], [-3.86, 6.75, 22.47], [-3.83, 5.34, 24.4], [-5.72, 3.88, 24.4], [-9.61, 7.77, 7.43], [-0.01, 1.2, 6.83], [-0.0, 0.0, 8.88], [1.92, 4.08, 8.97], [-9.61, 8.14, 10.9], [-0.0, 1.34, 10.86], [0.0, 0.0, 12.8], [1.92, 4.08, 12.8], [1.92, 2.72, 14.72], [0.0, 1.36, 14.72], [0.0, 0.0, 16.64], [1.92, 4.08, 16.64], [1.92, 2.72, 18.56], [0.0, 1.36, 18.56], [-7.67, 10.84, 20.45], [1.93, 4.08, 20.44], [-9.59, 8.15, 22.34], [0.02, 1.42, 22.29], [-0.07, 0.06, 24.13], [1.84, 4.21, 24.08], [-1.93, 2.34, 7.43], [-0.01, 6.64, 6.83], [-0.0, 5.44, 8.88], [-1.92, 4.08, 8.97], [-1.92, 2.7, 10.9], [-0.0, 6.77, 10.86], [0.0, 5.43, 12.8], [-1.92, 4.08, 12.8], [-1.92, 2.72, 14.72], [0.0, 6.79, 14.72], [0.0, 5.43, 16.64], [-1.92, 4.08, 16.64], [-1.92, 2.72, 18.56], [0.0, 6.79, 18.56], [-0.01, 5.42, 20.48], [-1.94, 4.09, 20.46], [-1.95, 2.68, 22.33], [-0.04, 6.79, 22.38], [-0.09, 5.58, 24.41], [-1.91, 3.95, 24.27], [-0.06, 1.45, 38.06], [-9.17, 7.56, 38.07], [3.07, 4.51, 37.42], [-9.9, 5.19, 37.5], [-1.26, 1.11, 35.9], [1.14, 1.79, 35.88], [-7.25, 10.28, 35.15], [-8.71, 5.53, 35.15], [-0.05, 1.45, 33.69], [-9.19, 7.57, 33.69], [3.06, 4.51, 32.91], [-9.91, 5.19, 32.9], [-1.26, 1.11, 31.48], [1.14, 1.79, 31.46], [-7.28, 10.26, 30.66], [-8.71, 5.53, 30.68], [-0.08, 1.44, 29.25], [-9.2, 7.56, 29.23], [3.05, 4.49, 28.44], [-9.92, 5.18, 28.48], [-1.23, 1.08, 26.93], [1.11, 1.76, 26.96], [-7.25, 10.25, 26.32], [-8.69, 5.55, 26.32], [-5.82, 4.17, 38.06], [-3.4, 4.84, 38.07], [-2.69, 7.22, 37.42], [-4.13, 2.47, 37.5], [-7.02, 3.83, 35.9], [-4.62, 4.51, 35.88], [-1.49, 7.57, 35.15], [-2.94, 2.81, 35.15], [-5.82, 4.17, 33.69], [-3.42, 4.85, 33.69], [-2.7, 7.23, 32.91], [-4.14, 2.47, 32.9], [-7.02, 3.83, 31.48], [-4.62, 4.51, 31.46], [-1.49, 7.56, 30.64], [-2.94, 2.82, 30.62], [-5.79, 4.16, 29.21], [-3.4, 4.88, 29.2], [-2.66, 7.23, 28.43], [-4.13, 2.48, 28.33], [-6.99, 3.78, 26.98], [-4.56, 4.52, 26.92], [-1.5, 7.62, 25.99], [-2.89, 2.77, 26.09], [-1.02, 5.53, 38.06], [1.4, 6.2, 38.07], [-1.73, 3.15, 37.42], [0.67, 3.83, 37.5], [-2.22, 5.19, 35.9], [0.18, 5.87, 35.88], [-0.53, 3.49, 35.15], [1.86, 4.17, 35.15], [-1.02, 5.53, 33.69], [1.38, 6.21, 33.69], [-1.74, 3.15, 32.91], [0.66, 3.83, 32.9], [-2.22, 5.19, 31.48], [0.18, 5.87, 31.46], [-0.55, 3.5, 30.64], [1.85, 4.18, 30.64], [-0.99, 5.53, 29.2], [1.36, 6.21, 29.18], [-1.74, 3.14, 28.4], [0.63, 3.82, 28.38], [-2.17, 5.25, 26.94], [0.19, 5.93, 26.85], [-0.52, 3.46, 26.13], [1.9, 4.06, 26.28], [-6.78, 8.25, 38.06], [-4.36, 8.92, 38.07], [-7.49, 5.87, 37.42], [-5.09, 6.55, 37.5], [-7.98, 7.91, 35.9], [-5.58, 8.58, 35.88], [-6.29, 6.21, 35.15], [-3.9, 6.89, 35.15], [-6.78, 8.24, 33.69], [-4.38, 8.93, 33.69], [-7.5, 5.87, 32.91], [-5.1, 6.55, 32.9], [-7.99, 7.91, 31.48], [-5.58, 8.59, 31.46], [-6.29, 6.21, 30.65], [-3.89, 6.89, 30.64], [-6.77, 8.23, 29.19], [-4.39, 8.92, 29.21], [-7.49, 5.82, 28.5], [-5.1, 6.58, 28.39], [-7.98, 7.84, 26.97], [-5.56, 8.56, 26.73], [-6.29, 6.17, 26.2], [-3.87, 6.87, 26.25]], "largest_force_eV_per_A": 0.016}, "run_times": ["structure search with the learned potential PET-MAD and D3 (176 atoms): 284 s on 16 vCPUs (AMD EPYC).", "r²SCAN+rVV10 potentials and edges of a bulk crystal in our DFT code (2 atoms): 3 s on 16 vCPUs (AMD EPYC).", "HSE06 band edges of a bulk crystal in our DFT code (2 atoms): 8 s on 16 vCPUs (Intel Xeon).", "r²SCAN+rVV10 relaxation of a slab in our DFT code, 5 runs (80 to 176 atoms): 75 to 1,493 s each on 16 vCPUs (Intel Xeon).", "r²SCAN+rVV10 single point of a slab in our DFT code, 2 runs (176 atoms): 292 to 360 s each on 60 vCPUs (AMD EPYC, Intel Xeon).", "r²SCAN+rVV10 single point of a slab in our DFT code, 3 runs (80 to 96 atoms): 122 to 269 s each on 16 vCPUs (AMD EPYC, Intel Xeon)."]}